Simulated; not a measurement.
{"material": "amorphous Ge₃₈Si₁₄Se₃₃.₁S₁₄.₉", "family": "chalcogenide glasses", "design": {"Ge": 38, "As": 0, "Sb": 0, "Si": 14, "Ga": 0, "chalcogens": {"Se": 69, "S": 31}}, "nominal_atomic_percent": {"Ge": 38, "Si": 14, "Se": 33.12, "S": 14.88}, "method": "One small cell of this glass, which a learned potential quenched from the melt. r²SCAN-D3 in the DFT code relaxed the atoms without spin, in a cell whose volume the potential had set, and HSE06 was run on the result. A gap lies between a cell's highest filled and lowest empty levels at Γ. The gap without tail states leaves about four orbitals per hundred atoms out of each band. The formation energy is from the elements' crystals, with no correction. The quench is many orders of magnitude faster than any real melt's, and the glass has no hydrogen or pores, so a deposited film may be denser or lighter. This composition may crystallise or unmix when it is really melted. In tests r²SCAN-D3 lowered the potential's resting cells by 20 to 75 meV/atom, so the potential's structures are approximate.", "check_against_measurements": "None of these values has been checked against measurements.", "atoms_in_the_cell": {"Ge": 30, "S": 12, "Se": 26, "Si": 11}, "shows_crystalline_order": false, "formation_energy_ev_per_atom": -0.188, "r2scan_gap_ev": 0.419, "r2scan_gap_without_tail_states_ev": 1.467, "hse06_gap_ev": 0.667, "hse06_gap_without_tail_states_ev": 1.817, "relaxation": {"converged": true, "steps": 11, "energy_change_ev": -2.516, "largest_force_left_ev_per_angstrom": 0.045}, "structure_from_the_learned_potential": {"cubic_cell_side_angstrom": 12.923, "positions_angstrom": {"Ge": [[5.56, 2.492, 6.572], [7.457, 0.783, 6.457], [3.001, 8.987, 8.346], [2.631, 4.893, 8.131], [0.016, 10.29, 8.341], [6.072, 11.598, 12.533], [5.289, 1.591, 10.363], [2.402, 8.456, 0.69], [0.153, 4.478, 7.885], [12.756, 6.665, 6.486], [12.178, 10.739, 10.789], [6.842, 9.78, 4.844], [5.383, 7.103, 10.213], [2.958, 11.326, 9.695], [2.226, 2.598, 0.211], [0.636, 1.277, 11.68], [4.912, 4.264, 2.925], [2.45, 11.124, 0.743], [2.392, 8.807, 3.98], [0.631, 11.831, 2.342], [4.423, 3.204, 8.667], [1.368, 11.823, 11.541], [4.529, 12.691, 1.296], [5.022, 1.665, 3.177], [2.101, 7.832, 6.219], [5.717, 4.655, 5.275], [9.524, 8.416, 6.159], [3.574, 5.828, 6.006], [5.29, 12.039, 10.175], [9.402, 0.106, 8.307]], "S": [[7.527, 2.111, 10.375], [5.412, 9.408, 12.652], [9.183, 8.257, 11.272], [6.0, 4.975, 8.964], [7.641, 8.224, 1.97], [12.437, 1.88, 9.752], [6.195, 11.697, 6.393], [5.645, 10.919, 3.029], [9.422, 3.491, 5.846], [7.347, 5.226, 12.219], [2.677, 4.664, 3.991], [7.327, 6.274, 5.569]], "Se": [[10.828, 5.948, 0.191], [7.456, 0.978, 3.908], [11.712, 12.249, 7.16], [2.153, 5.023, 0.367], [10.681, 6.833, 4.605], [2.441, 0.151, 8.067], [12.906, 8.504, 11.485], [2.879, 6.837, 9.734], [4.226, 7.712, 2.574], [2.115, 11.164, 4.178], [5.554, 8.735, 8.119], [8.364, 11.646, 0.378], [3.923, 1.312, 5.274], [4.569, 2.058, 12.696], [1.564, 1.459, 2.428], [9.078, 10.666, 4.116], [11.002, 9.553, 1.404], [12.223, 4.403, 2.885], [11.57, 1.707, 0.053], [8.607, 4.33, 2.654], [8.685, 10.726, 8.818], [0.448, 2.582, 6.413], [11.489, 8.233, 7.879], [10.897, 1.09, 3.534], [0.684, 7.628, 2.527], [9.57, 4.966, 9.648]], "Si": [[9.186, 6.136, 11.56], [5.753, 9.215, 1.807], [6.46, 10.897, 8.392], [10.916, 8.133, 12.526], [7.527, 4.225, 10.317], [1.33, 5.365, 2.453], [12.318, 2.229, 2.139], [8.984, 5.272, 4.724], [0.28, 0.94, 8.001], [8.835, 10.011, 1.918], [9.161, 2.536, 3.946]]}}, "structure_relaxed_by_dft": {"cubic_cell_side_angstrom": 12.923, "positions_angstrom": {"Ge": [[5.489, 2.48, 6.501], [7.447, 0.813, 6.517], [2.635, 9.412, 7.96], [2.32, 4.77, 7.988], [0.127, 10.189, 8.533], [6.135, 11.683, 12.785], [5.204, 1.592, 10.312], [1.993, 8.275, 0.096], [12.741, 4.467, 8.183], [12.809, 6.529, 6.388], [12.068, 10.757, 10.843], [6.737, 9.889, 5.027], [5.071, 7.35, 10.175], [3.025, 11.269, 9.916], [2.256, 2.787, 0.256], [0.827, 1.223, 11.795], [5.301, 4.391, 2.669], [2.331, 10.941, 0.875], [2.394, 8.66, 3.829], [0.494, 11.722, 2.418], [4.251, 3.176, 8.597], [1.349, 11.722, 11.686], [4.406, 0.003, 1.223], [5.187, 1.784, 3.086], [2.103, 7.609, 5.983], [5.612, 4.604, 5.173], [9.439, 8.513, 6.221], [3.31, 5.49, 5.735], [5.41, 12.005, 10.337], [9.829, 0.233, 8.197]], "S": [[7.403, 2.282, 10.229], [5.414, 9.526, 12.865], [9.098, 8.369, 11.444], [5.655, 5.088, 9.017], [7.663, 8.24, 2.204], [12.667, 1.774, 9.829], [6.109, 11.758, 6.602], [5.637, 10.962, 3.177], [9.513, 3.427, 5.884], [7.207, 5.348, 12.126], [2.909, 4.431, 3.485], [7.236, 6.133, 5.723]], "Se": [[10.695, 5.828, 0.105], [7.516, 0.875, 4.0], [12.16, 12.165, 7.152], [2.196, 5.401, 12.896], [10.54, 6.793, 4.689], [2.704, 0.099, 8.125], [12.743, 8.385, 11.448], [2.727, 7.141, 9.347], [4.393, 7.592, 2.833], [1.759, 10.836, 4.369], [6.099, 8.725, 8.243], [8.482, 11.614, 0.583], [3.962, 1.328, 5.1], [4.62, 2.184, 12.656], [1.502, 1.138, 2.472], [9.179, 10.62, 4.396], [11.009, 9.417, 1.587], [12.435, 4.384, 2.795], [11.664, 1.775, 0.034], [8.591, 4.264, 2.738], [8.998, 10.94, 8.774], [0.485, 2.651, 6.548], [11.591, 8.369, 7.588], [10.94, 1.049, 3.496], [0.775, 7.583, 2.32], [9.276, 5.253, 9.451]], "Si": [[9.06, 6.227, 11.515], [5.734, 9.197, 2.012], [6.695, 10.902, 8.558], [10.822, 8.075, 12.669], [7.308, 4.395, 10.205], [1.505, 5.345, 2.122], [12.428, 2.171, 2.126], [8.9, 5.205, 4.84], [0.597, 0.941, 8.071], [8.879, 9.996, 2.149], [9.226, 2.459, 3.983]]}}, "run_times": ["a learned potential's quench at 0.5 K/ps in LAMMPS, 4 melts to a run, 4 runs (399 to 401 atoms): 5,568 to 5,772 s each on 4 vCPUs (AMD EPYC).", "a learned potential's quench of 6 small cells in LAMMPS (79 atoms): 289 s on 4 vCPUs (AMD EPYC).", "r²SCAN-D3 relaxation, 6 runs (79 to 82 atoms): 164 to 443 s each on 16 vCPUs (AMD EPYC, Intel Xeon).", "r²SCAN-D3 single point, 6 runs (79 to 82 atoms): 8 to 26 s each on 16 vCPUs (AMD EPYC, Intel Xeon).", "HSE06 single point, 6 runs (79 to 82 atoms): 25 to 84 s each on 16 vCPUs (AMD EPYC, Intel Xeon)."]}